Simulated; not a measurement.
{"formula": "Y8As3Se5", "space_group": "R-3m", "property": "Bader charges", "method": {"name": "r²SCAN, with Bader's analysis of the density", "program": "our DFT code", "known_error": "In our tests on over 100 crystals, our DFT code's and VASP's mean charges of an element differed by 0.01 e in the median, and by about 0.3 e at most, in perchlorates, where our DFT code's match a calculation with all the electrons."}, "notes": ["A Bader charge is not an oxidation state: in a salt it's usually smaller, and in an alloy it also counts how the atoms share the space.", "Our own script averages the atoms' charges, and gives any maximum of the density on a bond between two like atoms of a non-metal or metalloid to those atoms.", "Electrons between the atoms, as in an electride, count as an atom's unless the density has a maximum there."], "values": {"mean_charges_e": {"Y": 1.75, "As": -2.03, "Se": -1.58}, "mean_basin_volumes_Å3": {"Y": 16.0, "As": 33.0, "Se": 32.3}}, "structure": {"cell": {"a": 8.18, "c": 20.102}, "sites": [["Y", "6c", 0, 0, 0.2456], ["Y", "18h", 0.1633, 0.8367, 0.0868], ["As", "9d", 0.5, 0, 0.5], ["Se", "3a", 0, 0, 0], ["Se", "3b", 0, 0, 0.5], ["Se", "9e", 0.5, 0, 0]], "relaxed_in": "r²SCAN", "starting_structure": "a guess, made by putting other elements into another crystal's structure, and relaxing or resizing it with learned potentials"}, "ground_state": {"method": "r²SCAN", "program": "our DFT code", "energy_above_hull_meV_per_atom": 0, "magnetic_order": "none"}, "run_times": {"this_property": ["Our DFT code, r²SCAN single point with Bader charges (16 atoms, 6×6×6 k-mesh): 15 s on 16 vCPUs (AMD EPYC)."]}}